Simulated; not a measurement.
{"series": "Adsorption of Si(OEt)4 on NHx-ended nitrides", "what_changes": "the nitride", "about": "These values are gathered from the members' own records, and the series may have further members that aren't given here. A pair of members is compared in the methods that have both. The methods disagree on it if two put it in opposite orders, each by more than any stated margin, and it's otherwise too close to tell if one is within that margin. Signs are counted likewise. A percentage is null where the mean size is within the margin. Agreement between methods doesn't show that they're right.", "quantities": [{"quantity": "adsorption energy, in eV", "methods_and_checks": ["Plane-wave PAW DFT, with one adsorbate in a periodic slab's cell. A learned potential proposed the poses, r²SCAN+rVV10 relaxed the best, and the other functionals took its lowest structure, which they relaxed again on metals and left as it was elsewhere, so another form may be lower in them. Each value is for the lowest structure found in which the adsorbate stays whole, counted from the clean slab and the free adsorbate, and is negative for binding. A member that reacted in every start, or in effect in its lowest structure, is missing. Reactions weren't searched for and no barrier was calculated, so a member with no remark on a lower product may be only metastable too. Members can also differ in their cell, as each one's coverage shows, and unlike surfaces in their slab's thickness and in how fully they're ended."], "members": [{"member": "β-Si₃N₄(0001) with 6.0 NH₂ and 6.0 NH per nm²", "note": "0.7 per nm²; hydrogen-bonded; its class is unchecked against measurements", "r²SCAN+rVV10": -0.84, "rev-vdW-DF2": -0.73, "RPBE-D3": -0.86, "HSE06-D3": -0.89, "ωB97M-V": -0.9}, {"member": "TiN(111), with a full layer of NH in the places of the next N", "note": "0.7 per nm²; no bond to the surface; its class is unchecked against measurements", "r²SCAN+rVV10": -0.86, "rev-vdW-DF2": -0.74, "vdW-DF2": -0.78}, {"member": "GaN(0001), with NH₂ on three in four of the top Ga atoms and NH₃ on the rest", "note": "1.0 per nm²; no bond to the surface; its class is unchecked against measurements", "r²SCAN+rVV10": -0.88, "rev-vdW-DF2": -0.74, "RPBE-D3": -0.85, "HSE06-D3": -0.87, "ωB97M-V": -0.96}, {"member": "θ-TaN(0001), with a full layer of NH in the places of the next N", "note": "1.1 per nm²; no bond to the surface; its class is unchecked against measurements", "r²SCAN+rVV10": -0.96, "rev-vdW-DF2": -0.81, "vdW-DF2": -0.87}], "agreement": {"margin": 0.05, "all methods": {"on_each_member's_sign": {"agree": 4, "disagree": 0}, "on_each_pair's_order": {"agree": 3, "disagree": 0, "too_close_to_tell": 3}}, "rev-vdW-DF2 against r²SCAN+rVV10": {"on_each_member's_sign": {"agree": 4, "disagree": 0}, "on_each_pair's_order": {"agree": 3, "disagree": 0, "too_close_to_tell": 3}, "mean_difference": 0.13, "mean_absolute_difference_as_percent_of_the_mean_size": 14.7, "mean_absolute_difference_in_changes_between_members_as_percent_of_their_mean_size": 36.8}, "RPBE-D3 against r²SCAN+rVV10": {"on_each_member's_sign": {"agree": 2, "disagree": 0}, "on_each_pair's_order": {"agree": 0, "disagree": 0, "too_close_to_tell": 1}, "mean_difference": 0.005, "mean_absolute_difference_as_percent_of_the_mean_size": 2.9, "mean_absolute_difference_in_changes_between_members_as_percent_of_their_mean_size": null}, "HSE06-D3 against r²SCAN+rVV10": {"on_each_member's_sign": {"agree": 2, "disagree": 0}, "on_each_pair's_order": {"agree": 0, "disagree": 0, "too_close_to_tell": 1}, "mean_difference": -0.02, "mean_absolute_difference_as_percent_of_the_mean_size": 3.5, "mean_absolute_difference_in_changes_between_members_as_percent_of_their_mean_size": null}, "ωB97M-V against r²SCAN+rVV10": {"on_each_member's_sign": {"agree": 2, "disagree": 0}, "on_each_pair's_order": {"agree": 0, "disagree": 0, "too_close_to_tell": 1}, "mean_difference": -0.07, "mean_absolute_difference_as_percent_of_the_mean_size": 8.1, "mean_absolute_difference_in_changes_between_members_as_percent_of_their_mean_size": null}, "vdW-DF2 against r²SCAN+rVV10": {"on_each_member's_sign": {"agree": 2, "disagree": 0}, "on_each_pair's_order": {"agree": 1, "disagree": 0}, "mean_difference": 0.085, "mean_absolute_difference_as_percent_of_the_mean_size": 9.3, "mean_absolute_difference_in_changes_between_members_as_percent_of_their_mean_size": 10.0}}}]}